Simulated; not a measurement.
{"material": "amorphous Y₃₉Si₃₇Sr₂₄ oxide", "family": "silicate, aluminate and oxynitride glasses", "design": {"Al": 0, "Mg": 0, "Sr": 24, "La": 0, "Y": 39, "Sc": 0, "Ta": 0, "Ti": 0, "nitrogen": 0}, "nominal_atomic_percent": {"Y": 15.21, "Si": 14.43, "Sr": 9.36, "O": 61.01}, "method": "One small cell of this glass, which a learned potential quenched from the melt. r²SCAN in the DFT code relaxed the atoms without spin, in a cell whose volume the potential had set, and HSE06 was run on the result. A gap lies between a cell's highest filled and lowest empty levels at Γ, so tail and defect states count. The formation energy is from the elements' crystals and O₂ and N₂ molecules, with no correction. The quench is many orders of magnitude faster than any real melt's, and the glass has no hydrogen or pores, so a deposited film may be denser or lighter. This composition may crystallise or unmix when it is really melted.", "check_against_measurements": "None of these values has been checked against measurements.", "atoms_in_the_cell": {"O": 49, "Si": 12, "Sr": 7, "Y": 12}, "shows_crystalline_order": false, "formation_energy_ev_per_atom": -3.394, "r2scan_gap_ev": 4.297, "hse06_gap_ev": 5.287, "relaxation": {"converged": true, "steps": 8, "energy_change_ev": -0.115, "largest_force_left_ev_per_angstrom": 0.045}, "structure_from_the_learned_potential": {"cubic_cell_side_angstrom": 10.469, "positions_angstrom": {"O": [[3.58, 3.721, 7.263], [3.445, 5.695, 9.963], [2.006, 5.691, 3.378], [7.702, 5.505, 10.055], [4.968, 2.916, 5.019], [9.656, 9.513, 4.76], [6.113, 9.99, 5.408], [9.606, 0.711, 8.78], [4.158, 7.191, 3.601], [1.425, 3.613, 5.906], [1.159, 2.786, 9.057], [5.639, 6.298, 0.934], [9.779, 5.768, 4.692], [9.049, 5.506, 1.977], [3.635, 10.166, 5.192], [7.666, 3.379, 1.21], [9.69, 8.03, 7.025], [3.258, 5.791, 5.731], [1.919, 3.877, 0.898], [6.251, 9.712, 1.692], [5.239, 1.647, 2.722], [9.806, 1.706, 4.729], [3.252, 9.784, 2.042], [1.494, 10.103, 0.21], [8.775, 8.821, 1.269], [9.192, 4.452, 6.994], [5.578, 3.933, 9.767], [8.356, 0.313, 2.914], [3.725, 1.664, 10.408], [9.87, 4.319, 10.263], [7.286, 0.792, 9.893], [0.162, 2.109, 1.041], [1.765, 5.577, 7.821], [4.767, 8.606, 7.246], [7.695, 4.07, 4.824], [2.86, 2.433, 3.577], [7.854, 1.843, 7.295], [3.726, 8.837, 10.066], [7.323, 8.269, 3.553], [0.502, 0.202, 2.728], [7.502, 9.656, 7.871], [1.954, 8.701, 8.081], [1.923, 7.584, 1.236], [4.417, 0.778, 7.369], [7.457, 6.297, 5.997], [5.694, 6.382, 8.67], [1.442, 0.831, 6.931], [1.797, 7.867, 4.786], [4.699, 4.245, 2.631]], "Si": [[6.01, 5.526, 10.016], [4.782, 9.961, 6.396], [8.531, 4.641, 0.741], [8.625, 5.169, 5.621], [9.809, 0.361, 3.817], [7.672, 9.319, 2.361], [2.391, 4.7, 6.639], [7.986, 0.637, 8.396], [2.801, 6.681, 4.403], [4.464, 2.895, 3.465], [2.592, 8.96, 0.786], [0.637, 3.294, 0.053]], "Sr": [[6.104, 4.313, 6.997], [9.977, 6.224, 8.478], [6.744, 5.747, 3.181], [6.225, 8.723, 9.819], [7.183, 1.752, 4.803], [0.322, 3.89, 3.541], [10.441, 7.4, 2.96]], "Y": [[4.851, 9.335, 3.445], [3.408, 5.838, 1.617], [3.046, 1.88, 5.821], [9.781, 0.185, 0.477], [3.456, 7.175, 8.36], [5.988, 2.066, 0.647], [10.186, 2.341, 7.132], [2.308, 1.307, 1.751], [2.679, 0.155, 8.775], [3.308, 3.649, 9.458], [0.87, 9.111, 6.298], [7.891, 8.467, 5.987]]}}, "structure_relaxed_by_dft": {"cubic_cell_side_angstrom": 10.469, "positions_angstrom": {"O": [[3.547, 3.731, 7.277], [3.378, 5.684, 9.946], [1.998, 5.678, 3.363], [7.717, 5.505, 10.069], [4.977, 2.961, 5.02], [9.616, 9.523, 4.779], [6.12, 10.018, 5.43], [9.648, 0.661, 8.768], [4.16, 7.175, 3.585], [1.424, 3.626, 5.879], [1.171, 2.786, 9.065], [5.623, 6.282, 0.938], [9.741, 5.865, 4.704], [9.048, 5.519, 1.993], [3.643, 10.179, 5.198], [7.687, 3.379, 1.231], [9.661, 8.032, 7.062], [3.285, 5.754, 5.691], [1.946, 3.826, 0.895], [6.233, 9.736, 1.65], [5.315, 1.603, 2.805], [9.813, 1.71, 4.674], [3.26, 9.788, 2.046], [1.499, 10.096, 0.212], [8.741, 8.817, 1.247], [9.208, 4.464, 6.98], [5.584, 3.93, 9.818], [8.341, 0.302, 2.895], [3.757, 1.651, 0.008], [9.9, 4.315, 10.29], [7.354, 0.816, 9.905], [0.161, 2.088, 1.039], [1.737, 5.644, 7.742], [4.76, 8.647, 7.282], [7.741, 4.086, 4.814], [2.899, 2.389, 3.569], [7.919, 1.82, 7.282], [3.712, 8.823, 10.073], [7.269, 8.299, 3.536], [0.481, 0.119, 2.716], [7.495, 9.67, 7.885], [1.942, 8.717, 8.079], [1.927, 7.591, 1.25], [4.387, 0.799, 7.371], [7.432, 6.292, 6.029], [5.687, 6.36, 8.684], [1.433, 0.836, 6.921], [1.818, 7.845, 4.803], [4.706, 4.156, 2.538]], "Si": [[6.03, 5.521, 10.03], [4.785, 9.987, 6.401], [8.55, 4.645, 0.75], [8.62, 5.203, 5.632], [9.791, 0.34, 3.804], [7.639, 9.323, 2.329], [2.382, 4.714, 6.619], [8.028, 0.631, 8.4], [2.804, 6.66, 4.383], [4.496, 2.863, 3.468], [2.598, 8.961, 0.798], [0.652, 3.277, 0.062]], "Sr": [[6.071, 4.343, 6.974], [9.975, 6.237, 8.486], [6.715, 5.76, 3.177], [6.191, 8.753, 9.768], [7.194, 1.759, 4.784], [0.251, 3.939, 3.576], [0.001, 7.439, 2.959]], "Y": [[4.865, 9.345, 3.462], [3.399, 5.812, 1.593], [3.04, 1.879, 5.812], [9.767, 0.168, 0.476], [3.435, 7.178, 8.359], [6.011, 2.05, 0.707], [10.206, 2.362, 7.149], [2.303, 1.307, 1.74], [2.645, 0.149, 8.751], [3.341, 3.631, 9.474], [0.852, 9.095, 6.292], [7.879, 8.464, 5.996]]}}, "run_times": ["a learned potential's quench at 7 K/ps in LAMMPS, 4 melts to a run, 4 runs (398 to 402 atoms): 2,899 to 3,041 s each on 4 vCPUs (AMD EPYC).", "a learned potential's quench of 6 small cells in LAMMPS (80 atoms): 173 s on 4 vCPUs (AMD EPYC).", "r²SCAN relaxation, 6 runs (77 to 82 atoms): 38 to 109 s each on 16 vCPUs (Intel Xeon).", "r²SCAN single point, 6 runs (77 to 82 atoms): 8 to 16 s each on 16 vCPUs (Intel Xeon).", "HSE06 single point, 6 runs (77 to 82 atoms): 21 to 38 s each on 16 vCPUs (Intel Xeon)."]}